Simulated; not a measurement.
{"formula": "Zr6GeTe2", "space_group": "P-62m", "property": "plasma frequency and Fermi velocity", "method": {"name": "r²SCAN", "program": "The DFT code and BoltzTraP2 26.3.1", "known_error": "In our tests on 28 metals, its plasma frequencies missed the measured ones by 13% in the median and were mostly too high, most of all in the magnets Fe and FeSn, at 1.7 and 2.6 times the measured."}, "notes": ["BoltzTraP2 interpolated the bands from 561 irreducible k-points. The sums over the Fermi surface are at 300 K, without spin–orbit coupling. The plasma frequency is Drude's, unscreened. All electrons are taken to have one mean free path λ, which isn't calculated. Correlations that make electrons heavier are left out.", "These are the figures of the magnetic order that is given, and can change much with that order."], "caution": "The crystal's structure or ground state is in some doubt; see the notes after the results.", "structure": {"cell": {"a": 7.612, "c": 3.901}, "sites": [["Zr", "3f", 0.4036, 0, 0], ["Zr", "3g", 0.7536, 0, 0.5], ["Ge", "1a", 0, 0, 0], ["Te", "2d", "1/3", "2/3", 0.5]], "relaxed_in": "r²SCAN", "starting_structure": "a guess, made by putting other elements into another crystal's structure, and relaxing or resizing it with learned potentials"}, "values": {"plasma_frequency_eV": 2.04, "rms_fermi_velocity_1e5_m_per_s": 2.32, "resistivity_times_mean_free_path_1e-16_ohm_m2": 30.0, "lowest_plasma_frequency_eV": 1.94, "highest_plasma_frequency_eV": 2.09, "resistivity_times_mean_free_path_along_best_axis_1e-16_ohm_m2": 29.4, "resistivity_times_mean_free_path_along_worst_axis_1e-16_ohm_m2": 31.4, "spin_polarisation_of_current_percent": -6}, "ground_state": {"method": "r²SCAN", "program": "dft", "energy_above_hull_meV_per_atom": 38, "magnetic_order": "ferromagnetic"}, "notes_on_the_results": {"notes": ["The plasma frequency is 2.09 eV in the ab plane and 1.94 along c, with a root mean square of 2.04.", "The resistivity times λ is 29.4 × 10⁻¹⁶ Ω m² in the ab plane and 31.4 along c, with a harmonic mean of 30.0.", "The mean plasma frequency is 1.39 eV for the majority spin and 1.49 eV for the minority spin, which add in squares. In these sums the two spins have 0.39 and 0.25 states per eV and atom, with root-mean-square velocities of 2.03 and 2.72 × 10⁵ m/s. With one relaxation time, the current's spin polarisation is 6%, in favour of the minority spin.", "The remaining notes are on the crystal's structure and ground state.", "DFT often gives a metal weak moments that the real one lacks, so this one's may not be real."]}, "run_times": {"this_property": ["r²SCAN single point with band energies, 7 runs (9 atoms, 637 k-points, spin-polarised): from 19 s (bands at 49 k-points) to 49 s (bands at 561 k-points) on 16 vCPUs (AMD EPYC), summing to 4.3 min.", "BoltzTraP2, band interpolation and Boltzmann transport, 4 runs (9 atoms, 13 bands): from 4 s (49 irreducible k-points) to 8 s (561 irreducible k-points) on 4 vCPUs (AMD EPYC), summing to 25 s.", "Together these used 70 vCPU-minutes."]}}